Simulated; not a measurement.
{"formula": "Rb2ZrAs2S6", "space_group": "P-3", "property": "effective masses", "method": {"name": "r²SCAN+rVV10 without spin–orbit coupling or phonons, as the bare bands' conductivity masses, averaged over each edge's carriers at 300 K", "program": "The DFT code and BoltzTraP2 26.3.1", "known_error": "In our tests against HSE06 with spin–orbit coupling, r²SCAN's mean masses were 8% off for the electrons of 12 semiconductors and 13% off for the holes of nine, which were mostly too light."}, "notes": ["A carrier's mass is the harmonic mean over directions.", "The distance to the next band is the least at one k-point, among the states within 0.1 eV of the edge.", "Coordinates of k are in the reciprocal axes of the conventional cell.", "The remaining notes are on the crystal's structure and ground state.", "The gap in r²SCAN+rVV10 is typically 20 to 30% too narrow, by our tests."], "caution": "Some of these results are doubtful; see the notes after them.", "structure": {"cell": {"a": 6.787, "c": 7.41}, "sites": [["Rb", "2d", "1/3", "2/3", 0.4084], ["Zr", "1a", 0, 0, 0], ["As", "2d", "1/3", "2/3", 0.9351], ["S", "6g", 0.1088, 0.3377, 0.7852]], "relaxed_in": "r²SCAN+rVV10", "starting_structure": "a guess, made by putting other elements into another crystal's structure, and relaxing or resizing it with learned potentials"}, "values": {"electron_mass_mₑ": 2.2, "electron_masses_by_direction_mₑ": {"in the ab plane": 2.2, "along c": 2.4}, "electron_density_of_states_mass_mₑ": 6.3, "effective_density_of_conduction_states_at_300_K_per_cm3": 4e+20, "conduction_bottom_at": "near k = (0.22, 0, 0.02)", "distance_to_the_next_conduction_band_eV": 0.53, "hole_mass_mₑ": 1.7, "hole_masses_by_direction_mₑ": {"in the ab plane": 1.2, "along c": 11}, "hole_density_of_states_mass_mₑ": 5.5, "effective_density_of_valence_states_at_300_K_per_cm3": 3.2e+20, "valence_top_at": "Γ", "distance_to_the_next_valence_band_eV": 0.14}, "ground_state": {"method": "r²SCAN+rVV10", "program": "dft", "energy_above_hull_meV_per_atom": 0, "magnetic_order": "none"}, "notes_on_the_results": {"notes": ["HSE06 puts the valence top near k = (0.37, −0.16, 0.31), so the holes' masses may differ from these."]}, "run_times": {"this_property": ["r²SCAN+rVV10 single point with band energies, 2 runs (11 atoms, 36 k-points): 7 s (bands at 1 k-point) and 13 s (bands at 36 k-points) on 4 vCPUs (Intel Xeon).", "r²SCAN+rVV10 single point with band energies, 4 runs (11 atoms, 36 k-points): from 16 s (bands at 264 k-points) to 24 s (bands at 252 k-points) on 16 vCPUs, summing to 76 s.", "BoltzTraP2, band interpolation and Boltzmann transport (11 atoms, 5 bands, 516 irreducible k-points): 5 s on 4 vCPUs (AMD EPYC).", "Together these used 22 vCPU-minutes."]}}